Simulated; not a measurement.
{"property": "local vibrational modes of a defect", "host": "zircon, ZrSiO₄", "formula": "ZrSiO4", "defect": "a vacancy of O paired with an interstitial H", "symbol": "v_O–H_i", "charge": "-2", "space_group_of_the_host": "I4_1/amd", "series": ["Local modes of an interstitial H paired with another defect, in zircon, ZrSiO₄", "Local modes of v_O–H_i in zircon, ZrSiO₄, by charge", "Local modes of v_O–H_i(-2) across hosts"], "method": "Every value is calculated by DFT, and not measured, in the plane-wave PAW program VASP 6.6.1, and is in the meta-GGA r²SCAN unless it's under another method's name. The cell has 180 sites, on the lattice of r²SCAN in our DFT code, with one mean-value k-point, a cutoff of 500 eV and the PAW files H_GW, O_GW_new, Si and Zr_sv_GW. Its charge has a uniform background, and its forces no correction for that. Each run began with a rough one in PBEsol, from neutral atoms, whose mismatch in charge can set off a BRMIX warning there. The form and spin that it starts from were the lowest at this charge in HSE06, in a search of many sites, shapes and spins in our DFT code, on an earlier build, in which this charge is stable for some Fermi levels. That leaves out states whose carrier spreads into the host's bands. Such a search misses a lower form in about 4% of cases. r²SCAN relaxed that start, and moved the light atom (H#1) by ±0.02 Å along three axes. The other force constants began as the perfect supercell's in r²SCAN, with guessed springs for new bonds. Those that a local mode needs were then calculated, by further moves along it, until at least 95% of it lay along calculated moves. That analysis is by our own code. To compare methods, r²SCAN, the screened hybrid HSE06 and the GGAs PBEsol and RPBE were each set to relax the defect in a cell of 96 sites with one k-point, and to move it there along the highest of those modes, up to three (only the highest of a degenerate set), allowing for a small change in their shape. All keep that one lattice. Each method's own would change its values. There is no dispersion term, spin–orbit coupling, temperature or zero-point expansion of the lattice.", "lab_check": "For modes of H, r²SCAN passed a check against 43 measured lines, mostly stretches, in Si, Ge, III–V and II–VI compounds and oxides. Taking the anharmonic fundamental where one is given, it was 3.3% off on average and 12% at worst, and its changes between defects in one host were 15% off, with the right sign in all 61 that were over 3%. Ten of those stretches have only a harmonic value, which was 5% too high on average. With the same anharmonic shifts, HSE06 was about 4% off (mostly too high), PBEsol 6% (mostly too low) and RPBE 3%. Over both H and heavier atoms, 45 isotope shifts were 4.6% off. Most of the measured lines were read in abstracts, reviews and tables, and no mode in a gap of the host's bands was among them.", "known_error": "Most defects' modes in such crystals differ by under 3% between this cell and a smaller one. But among those for which the smaller was given up, as here, they differed by up to 15%, and no cell larger than this one was tried. Harder PAW files at 950 eV changed 115 defects' modes by 0.5% on average and 7% at most. Moving every atom changed three defects' by at most 0.2%. A mode near a band's edge can count as local in one cell and not in another, and one can be missed if it's weakly localised, above all in a gap, or if it lies mostly on a displaced neighbour. Under 1,000 cm⁻¹ HSE06's values, which come from its forces, are now and then rough. ", "definitions": "A local mode here lies outside the perfect crystal's phonon bands (over 1% above their top, or in a gap and 2.5% clear of them), and has at least 30% of its kinetic energy on the light atoms and their neighbours. The defect's other atoms may have modes of their own, which are given apart, and only where they were calculated and lie over 2% above the bands. The point group is that of the atoms within about 3 Å of the defect, to 0.05 Å. Modes that it makes degenerate are given as one, at their mean, since the cell's shape and its k-points can split them, and can lower the point group too. Wavenumbers are harmonic unless they're called anharmonic, and are for each element's commonest isotope. Whether a mode shows in infrared absorption or Raman scattering isn't calculated. A light atom's force constants and own wavenumbers are with every other atom held, along its three principal axes, and aren't lines of a spectrum. Its quartiles are those of the wavenumbers among which its kinetic energy along that axis is shared once all atoms move. Inside the host's bands these are rough, since they rest mostly on the perfect crystal's force constants, and are no sharp lines. A small v is a vacancy.", "notes": ["A smaller cell, of 96 sites, was tried first and given up. A light atom's bond came out 0.6% off the search's."], "structure_in_r²SCAN": {"shape": "One H lies between the sites, with 2 Zr at 1.88 to 2.04 Å, 1 Si at 1.98 Å and 1 O at 2.14 Å. A 3-fold site of O is empty, 1.06 Å from the H. Of the host's other atoms, these have drawn together: Zr–Si from 3.63 to 2.75 Å.", "point_group": "C1", "atoms_Å": {"H#1": "0.000 0.000 0.000", "Zr#2": "-1.611 0.953 -0.184", "Si#3": "0.821 1.035 -1.475", "Zr#4": "1.103 0.921 1.447", "O#5": "1.321 -1.238 1.133"}, "largest_force_left_eV/Å": 0.009}, "electrons_in_r²SCAN": {"net_spin_μB": 1, "moments_in_the_atoms'_spheres_μB": {"Zr#2": 0.28, "Zr#4": 0.16}, "least_gap_within_one_spin_at_the_k_point_eV": 1.33, "energies_of_other_net_spins_above_it_unrelaxed_with_96_sites_and_one_k_point_eV": {"3 μB": 2.6}}, "top_of_the_host's_phonon_bands_in_r²SCAN": "1104 cm⁻¹, from the force constants of a perfect cell of 180 sites. Those lack the long-range field of the longest longitudinal optical waves, which may lie higher, or in a gap. Without that field a gap among the optical bands can also close, and a mode in it then isn't listed.", "local_modes": [{"r²SCAN_wavenumber_cm⁻¹": 1659, "degeneracy": 1, "lies": "50% above the host's phonon bands", "motion": "It mainly stretches Zr#2–H#1.", "shares_of_its_kinetic_energy": {"H#1": 0.99}, "moves_for_a_longest_of_1": {"H#1": "0.81 -0.54 0.25"}, "changes_of_bonds_with_those_moves": {"H#1–Zr#2": 0.99, "H#1–Si#3": 0.13, "H#1–Zr#4": -0.37, "H#1–O#5": -0.96}, "direction_of_H#1's_move": "76° from the c axis", "isotopes_in_r²SCAN": [{"change": "D in place of H at H#1", "wavenumber_cm⁻¹": 1183, "shift_cm⁻¹": -476.2, "ratio_of_H's_to_D's": 1.402}], "by_method_with_96_sites_and_one_k_point_cm⁻¹": {"r²SCAN": 1673, "HSE06": 1705, "PBEsol": 1601, "RPBE": 1627}, "methods'_range_as_%_of_their_mean": 6.3}], "light_atoms_in_r²SCAN": [{"atom": "H#1", "neighbours_Å": {"Zr#2": 1.881, "Si#3": 1.98, "Zr#4": 2.039, "O#5": 2.136}, "principal_axes": [{"axis": "-0.81 0.54 -0.25", "force_constant_eV/Å²": 10.1, "own_wavenumber_cm⁻¹": 1650, "quartiles_cm⁻¹": [1660, 1660, 1660]}, {"axis": "0.53 0.84 0.10", "force_constant_eV/Å²": 3.89, "own_wavenumber_cm⁻¹": 1024, "quartiles_cm⁻¹": [1020, 1040, 1050]}, {"axis": "-0.26 0.05 0.96", "force_constant_eV/Å²": 2.88, "own_wavenumber_cm⁻¹": 882, "quartiles_cm⁻¹": [870, 880, 920]}], "harmonic_zero_point_energy_saved_by_D_meV": 64}], "bonds_by_method_with_96_sites_and_one_k_point_Å": {"H#1–Zr#2": {"r²SCAN": 1.876, "HSE06": 1.865, "PBEsol": 1.896, "RPBE": 1.888}}, "host_crystal": {"primitive_cell_Å": ["3.3114 3.3114 2.9940", "-3.3114 -3.3114 2.9940", "3.3114 -3.3114 -2.9940"], "supercell_matrices": {"180 sites": [[-3, -2, -2], [2, 0, -1], [0, -1, 2]], "96 sites": [[2, 0, 0], [0, 2, 0], [0, 0, 2]]}}, "run_times": ["r²SCAN relaxation, force constants and local modes, in VASP, in the small cell (96 atoms): 5,794 s on 16 vCPUs (Intel Xeon).", "r²SCAN relaxation, force constants and local modes, in VASP, in the main cell (180 atoms): 9,203 s on 32 vCPUs (AMD EPYC).", "r²SCAN relaxation and displacements, in VASP, in the small cell (96 atoms): 2,673 s on 16 vCPUs (Intel Xeon).", "HSE06 relaxation and displacements, in VASP, in the small cell (96 atoms): 5,602 s on 32 vCPUs (AMD EPYC).", "PBEsol relaxation and displacements, in VASP, in the small cell (96 atoms): 1,789 s on 16 vCPUs (AMD EPYC).", "RPBE relaxation and displacements, in VASP, in the small cell (96 atoms): 1,228 s on 16 vCPUs (AMD EPYC).", "r²SCAN single point at another spin, in VASP, in the small cell (96 atoms): 445 s on 16 vCPUs (AMD EPYC)."]}